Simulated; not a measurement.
{"formula": "TaNi12In3", "space_group": "P4/mmm", "property": "magnetic ground state among collinear orders", "method": {"name": "r²SCAN", "program": "dft", "known_error": "On metals of V to Ni other than oxides and halides in our tests, it told rightly whether a magnet has a net moment or is an antiferromagnet in 82 of 96, made strong magnets' net moments 14% too large on average, and gave moments to 13 of 22 that have no magnetic order. Its competing phases and elements may have used any of our builds. Put on one zero, their energies agreed within 0.13 meV per atom in nine of ten, but about one magnetic run in fifty ended in another state."}, "notes": ["The moments are spins alone, and a site's is that within a sphere whose radius is about 0.4 of its atom's shortest bond.", "A label such as Ni2 counts that element's sites, in the structure's order.", "The values with spin–orbit coupling rest on a further run, with no atom moved and the spins started along c. All the others leave it out.", "Moments that are too large can reverse the polarisation's sign, as they do in iron.", "In our tests r²SCAN made most magnetic metals' net moments too large, a few by over half. A weak moment can be several times too large, and even a large one may not be real."], "caution": "Some of these results are doubtful; see the notes after them.", "values": {"magnetic_order": "ferromagnetic", "kind_of_order_is_decided_in_this_method": false, "net_moment_μB_per_formula_unit": 1.69, "magnetisation_T": 0.099, "site_moments_μB": {"Ni2": 0.42, "Ni3": 0.12, "Ni5": 0.34}, "spin_polarisation_at_fermi_level_percent": -59, "with_spin_orbit": {"sizes_of_spin_moments_μB": {"Ni": {"from": 0.0, "to": 0.41}}, "net_spin_moment_μB_per_formula_unit": 1.45}, "without_it_on_the_same_k_points": {"sizes_of_spin_moments_μB": {"Ni": {"from": 0.0, "to": 0.41}}, "net_spin_moment_μB_per_formula_unit": 1.46}, "list_of_orders": [{"order": "parallel spins", "energy_meV_per_magnetic_atom": 0}, {"order": "spins opposed in none of the Ni2–Ni2 pairs at 3.68 Å and all of the Ni5–Ni5 pairs at 11.01 Å", "energy_meV_per_magnetic_atom": 0.3}, {"order": "spins opposed in half of the Ni2–Ni2 pairs at 3.68 Å and none of the Ni5–Ni5 pairs at 11.01 Å (0.2 μB on only 3/5 of the Ni)", "energy_meV_per_magnetic_atom": 20}]}, "structure": {"cell": {"a": 3.677, "c": 14.726}, "sites": [["Ta", "1a", 0, 0, 0], ["Ni", "1c", 0.5, 0.5, 0], ["Ni", "1d", 0.5, 0.5, 0.5], ["Ni", "2h", 0.5, 0.5, 0.2471], ["Ni", "4i", 0, 0.5, 0.1189], ["Ni", "4i", 0, 0.5, 0.374], ["In", "1b", 0, 0, 0.5], ["In", "2g", 0, 0, 0.2481]], "relaxed_in": "r²SCAN", "starting_structure": "a guess, made by putting other elements into a known structure and scaling its cell"}, "ground_state": {"method": "r²SCAN", "program": "dft", "energy_above_hull_meV_per_atom": 35}, "notes_on_the_results": {"notes": ["By their coarse meshes of k-points, the list's energies can be several meV off.", "The polarisation is averaged over about 0.1 eV, and is negative since it favours the minority spin.", "The magnetic order is undecided, since the lowest states are too close to rank with confidence. One of them has opposed spins and no net moment, and the values are for another. DFT often gives a metal weak moments that the real one lacks, so this one's may not be real.", "This is the lowest state found from 16 collinear starts. The list's distances and energies, per magnetic atom, are from rougher runs with fewer k-points, on the structure relaxed from parallel spins. With the full k-points, and relaxed only where that promised a gain, the best other state lies 0.3 meV per magnetic atom higher. The list leaves out the state without moments, which lies at +21. The atoms that count as magnetic here are 5/12 of the Ni."]}}